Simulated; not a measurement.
{"series": "Diffusion of Al along grain boundaries of Ru (hcp)", "what_changes": "the boundary", "about": "These values are gathered from the members' own records, and the series may have further members that aren't given here. A pair of members is compared in the methods that have both. The methods disagree on it if two put it in opposite orders, each by more than any stated margin, and it's otherwise too close to tell if one is within that margin. Signs are counted likewise. A percentage is null where the mean size is within the margin. Agreement between methods doesn't show that they're right.", "quantities": [{"quantity": "activation energy in the easiest direction, in eV", "methods_and_checks": ["r²SCAN forms and saddles in the DFT code, from a learned potential's search, with the other methods as single points on those structures, scaled to their own lattices. They're at 0 K, with one defect in a small periodic cell. Each activation energy counts from the lowest state in its own cell, so a boundary that binds the mover can have a higher one than the crystal and still carry more. H, B, C, N and O were made to travel only as interstitials. This sort missed its lab check, of activation energies in metals. Differences between guests in one metal were off by 0.41 eV, or 148% of their measured size. Differences between metals' self-diffusion were off by 0.50 eV, or 54% of their measured size. Most guests' measurements are of the triple product, which includes segregation, and were compared with the route's top over the guest in the perfect crystal. The median of three of our higher-energy boundaries stood for a polycrystal. Each was taken in its easiest direction, though a real polycrystal needs the harder ones too."], "members": [{"member": "Σ13 (31-40)[0001] symmetric tilt boundary", "r²SCAN": 2.76, "PBEsol": 2.95, "RPBE": 2.6}, {"member": "(10-11)[1-210] symmetric tilt boundary", "r²SCAN": 3.86, "PBEsol": 4.07, "RPBE": 3.59}, {"member": "(11-22)[1-100] symmetric tilt boundary", "r²SCAN": 3.61, "PBEsol": 3.82, "RPBE": 3.35}, {"member": "(10-13)[1-210] symmetric tilt boundary", "r²SCAN": 3.02, "PBEsol": 3.24, "RPBE": 2.84}, {"member": "(10-12)[1-210] symmetric tilt boundary", "r²SCAN": 3.6, "PBEsol": 3.78, "RPBE": 3.35}, {"member": "(11-21)[1-100] symmetric tilt boundary", "r²SCAN": 3.19, "PBEsol": 3.4, "RPBE": 2.97}, {"member": "(20-21)[1-210] symmetric tilt boundary", "r²SCAN": 3.03, "PBEsol": 3.2, "RPBE": 2.82}, {"member": "Σ7 (0001) twist boundary", "r²SCAN": 3.36, "PBEsol": 3.63, "RPBE": 3.15}, {"member": "Σ7 (21-30)[0001] symmetric tilt boundary", "r²SCAN": 2.48, "PBEsol": 2.6, "RPBE": 2.34}, {"member": "(11-23)[1-100] symmetric tilt boundary", "r²SCAN": 2.26, "PBEsol": 2.3, "RPBE": 2.05}, {"member": "(21-31) twin boundary", "r²SCAN": 2.56, "PBEsol": 2.69, "RPBE": 2.4}, {"member": "(11-24)[1-100] symmetric tilt boundary", "r²SCAN": 2.42, "PBEsol": 2.52, "RPBE": 2.24}], "agreement": {"margin": 0.05, "all methods": {"on_each_member's_sign": {"agree": 12, "disagree": 0}, "on_each_pair's_order": {"agree": 64, "disagree": 0, "too_close_to_tell": 2}}, "PBEsol against r²SCAN": {"on_each_member's_sign": {"agree": 12, "disagree": 0}, "on_each_pair's_order": {"agree": 64, "disagree": 0, "too_close_to_tell": 2}, "mean_difference": 0.171, "mean_absolute_difference_as_percent_of_the_mean_size": 5.7, "mean_absolute_difference_in_changes_between_members_as_percent_of_their_mean_size": 11.5}, "RPBE against r²SCAN": {"on_each_member's_sign": {"agree": 12, "disagree": 0}, "on_each_pair's_order": {"agree": 64, "disagree": 0, "too_close_to_tell": 2}, "mean_difference": -0.204, "mean_absolute_difference_as_percent_of_the_mean_size": 6.8, "mean_absolute_difference_in_changes_between_members_as_percent_of_their_mean_size": 7.8}}}, {"quantity": "segregation energy of the lowest state, in eV (negative where it's bound)", "methods_and_checks": ["r²SCAN forms and saddles in the DFT code, from a learned potential's search, with the other methods as single points on those structures, scaled to their own lattices. They're at 0 K, with one defect in a small periodic cell. Each activation energy counts from the lowest state in its own cell, so a boundary that binds the mover can have a higher one than the crystal and still carry more. H, B, C, N and O were made to travel only as interstitials. This sort missed its lab check, of activation energies in metals. Differences between guests in one metal were off by 0.41 eV, or 148% of their measured size. Differences between metals' self-diffusion were off by 0.50 eV, or 54% of their measured size. Most guests' measurements are of the triple product, which includes segregation, and were compared with the route's top over the guest in the perfect crystal. The median of three of our higher-energy boundaries stood for a polycrystal. Each was taken in its easiest direction, though a real polycrystal needs the harder ones too."], "members": [{"member": "Σ13 (31-40)[0001] symmetric tilt boundary", "r²SCAN": -0.74, "PBEsol": -0.8, "RPBE": -0.69}, {"member": "(10-11)[1-210] symmetric tilt boundary", "RPBE": -0.46}, {"member": "(11-22)[1-100] symmetric tilt boundary"}, {"member": "(10-13)[1-210] symmetric tilt boundary"}, {"member": "(10-12)[1-210] symmetric tilt boundary", "RPBE": -0.54}, {"member": "(11-21)[1-100] symmetric tilt boundary"}, {"member": "(20-21)[1-210] symmetric tilt boundary"}, {"member": "Σ7 (0001) twist boundary"}, {"member": "Σ7 (21-30)[0001] symmetric tilt boundary", "r²SCAN": -0.75, "PBEsol": -0.85, "RPBE": -0.72}, {"member": "(11-23)[1-100] symmetric tilt boundary", "r²SCAN": -0.78, "PBEsol": -0.84, "RPBE": -0.75}, {"member": "(21-31) twin boundary"}, {"member": "(11-24)[1-100] symmetric tilt boundary"}]}, {"quantity": "activation energy in the easiest direction less the perfect crystal's, in eV", "methods_and_checks": ["r²SCAN forms and saddles in the DFT code, from a learned potential's search, with the other methods as single points on those structures, scaled to their own lattices. They're at 0 K, with one defect in a small periodic cell. Each activation energy counts from the lowest state in its own cell, so a boundary that binds the mover can have a higher one than the crystal and still carry more. H, B, C, N and O were made to travel only as interstitials. This sort missed its lab check, of activation energies in metals. Differences between guests in one metal were off by 0.41 eV, or 148% of their measured size. Differences between metals' self-diffusion were off by 0.50 eV, or 54% of their measured size. Most guests' measurements are of the triple product, which includes segregation, and were compared with the route's top over the guest in the perfect crystal. The median of three of our higher-energy boundaries stood for a polycrystal. Each was taken in its easiest direction, though a real polycrystal needs the harder ones too."], "members": [{"member": "Σ13 (31-40)[0001] symmetric tilt boundary", "r²SCAN": -1.99, "PBEsol": -2.08, "RPBE": -1.83}, {"member": "(10-11)[1-210] symmetric tilt boundary", "r²SCAN": -0.89, "PBEsol": -0.97, "RPBE": -0.84}, {"member": "(11-22)[1-100] symmetric tilt boundary", "r²SCAN": -1.15, "PBEsol": -1.22, "RPBE": -1.08}, {"member": "(10-13)[1-210] symmetric tilt boundary", "r²SCAN": -1.74, "PBEsol": -1.8, "RPBE": -1.6}, {"member": "(10-12)[1-210] symmetric tilt boundary", "r²SCAN": -1.16, "PBEsol": -1.26, "RPBE": -1.09}, {"member": "(11-21)[1-100] symmetric tilt boundary", "r²SCAN": -1.56, "PBEsol": -1.64, "RPBE": -1.46}, {"member": "(20-21)[1-210] symmetric tilt boundary", "r²SCAN": -1.73, "PBEsol": -1.84, "RPBE": -1.62}, {"member": "Σ7 (0001) twist boundary", "r²SCAN": -1.4, "PBEsol": -1.41, "RPBE": -1.29}, {"member": "Σ7 (21-30)[0001] symmetric tilt boundary", "r²SCAN": -2.27, "PBEsol": -2.43, "RPBE": -2.1}, {"member": "(11-23)[1-100] symmetric tilt boundary", "r²SCAN": -2.5, "PBEsol": -2.74, "RPBE": -2.38}, {"member": "(21-31) twin boundary", "r²SCAN": -2.19, "PBEsol": -2.35, "RPBE": -2.03}, {"member": "(11-24)[1-100] symmetric tilt boundary", "r²SCAN": -2.33, "PBEsol": -2.52, "RPBE": -2.19}], "agreement": {"margin": 0.05, "all methods": {"on_each_member's_sign": {"agree": 12, "disagree": 0}, "on_each_pair's_order": {"agree": 64, "disagree": 0, "too_close_to_tell": 2}}, "PBEsol against r²SCAN": {"on_each_member's_sign": {"agree": 12, "disagree": 0}, "on_each_pair's_order": {"agree": 64, "disagree": 0, "too_close_to_tell": 2}, "mean_difference": -0.113, "mean_absolute_difference_as_percent_of_the_mean_size": 6.5, "mean_absolute_difference_in_changes_between_members_as_percent_of_their_mean_size": 11.7}, "RPBE against r²SCAN": {"on_each_member's_sign": {"agree": 12, "disagree": 0}, "on_each_pair's_order": {"agree": 64, "disagree": 0, "too_close_to_tell": 2}, "mean_difference": 0.117, "mean_absolute_difference_as_percent_of_the_mean_size": 6.7, "mean_absolute_difference_in_changes_between_members_as_percent_of_their_mean_size": 7.4}}}, {"quantity": "activation energy of that mover's dilute flux in the easiest direction less the perfect crystal's, in eV (with the segregation energy counted)", "methods_and_checks": ["r²SCAN forms and saddles in the DFT code, from a learned potential's search, with the other methods as single points on those structures, scaled to their own lattices. They're at 0 K, with one defect in a small periodic cell. Each activation energy counts from the lowest state in its own cell, so a boundary that binds the mover can have a higher one than the crystal and still carry more. H, B, C, N and O were made to travel only as interstitials. This sort missed its lab check, of activation energies in metals. Differences between guests in one metal were off by 0.41 eV, or 148% of their measured size. Differences between metals' self-diffusion were off by 0.50 eV, or 54% of their measured size. Most guests' measurements are of the triple product, which includes segregation, and were compared with the route's top over the guest in the perfect crystal. The median of three of our higher-energy boundaries stood for a polycrystal. Each was taken in its easiest direction, though a real polycrystal needs the harder ones too."], "members": [{"member": "Σ13 (31-40)[0001] symmetric tilt boundary", "r²SCAN": -2.73, "PBEsol": -2.88, "RPBE": -2.52}, {"member": "(10-11)[1-210] symmetric tilt boundary", "r²SCAN": -1.4, "PBEsol": -1.48, "RPBE": -1.3}, {"member": "(11-22)[1-100] symmetric tilt boundary", "r²SCAN": -1.46, "PBEsol": -1.56, "RPBE": -1.38}, {"member": "(10-13)[1-210] symmetric tilt boundary", "r²SCAN": -2.25, "PBEsol": -2.36, "RPBE": -2.08}, {"member": "(10-12)[1-210] symmetric tilt boundary", "r²SCAN": -1.75, "PBEsol": -1.87, "RPBE": -1.62}, {"member": "(11-21)[1-100] symmetric tilt boundary", "r²SCAN": -2.14, "PBEsol": -2.24, "RPBE": -1.99}, {"member": "(20-21)[1-210] symmetric tilt boundary", "r²SCAN": -2.33, "PBEsol": -2.47, "RPBE": -2.19}, {"member": "Σ7 (0001) twist boundary", "r²SCAN": -1.96, "PBEsol": -1.99, "RPBE": -1.81}, {"member": "Σ7 (21-30)[0001] symmetric tilt boundary", "r²SCAN": -3.02, "PBEsol": -3.28, "RPBE": -2.81}, {"member": "(11-23)[1-100] symmetric tilt boundary", "r²SCAN": -3.28, "PBEsol": -3.58, "RPBE": -3.12}, {"member": "(21-31) twin boundary", "r²SCAN": -2.78, "PBEsol": -3.0, "RPBE": -2.59}, {"member": "(11-24)[1-100] symmetric tilt boundary", "r²SCAN": -2.84, "PBEsol": -3.12, "RPBE": -2.69}], "agreement": {"margin": 0.05, "all methods": {"on_each_member's_sign": {"agree": 12, "disagree": 0}, "on_each_pair's_order": {"agree": 65, "disagree": 0, "too_close_to_tell": 1}}, "PBEsol against r²SCAN": {"on_each_member's_sign": {"agree": 12, "disagree": 0}, "on_each_pair's_order": {"agree": 65, "disagree": 0, "too_close_to_tell": 1}, "mean_difference": -0.158, "mean_absolute_difference_as_percent_of_the_mean_size": 6.8, "mean_absolute_difference_in_changes_between_members_as_percent_of_their_mean_size": 13.7}, "RPBE against r²SCAN": {"on_each_member's_sign": {"agree": 12, "disagree": 0}, "on_each_pair's_order": {"agree": 65, "disagree": 0, "too_close_to_tell": 1}, "mean_difference": 0.153, "mean_absolute_difference_as_percent_of_the_mean_size": 6.6, "mean_absolute_difference_in_changes_between_members_as_percent_of_their_mean_size": 6.3}}}]}